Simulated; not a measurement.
{"series": "On the (111) face of a bixbyite oxide, TaCl₅ converts the oxide: a metal atom leaves with Cl ligands, and the rest of the reagent stays", "what_changes": "the compound", "about": "These values are gathered from the members' own records, and the series may have further members that aren't given here. A pair of members is compared in the methods that have both. The methods disagree on it if two put it in opposite orders, each by more than any stated margin, and it's otherwise too close to tell if one is within that margin. Signs are counted likewise. A percentage is null where the mean size is within the margin. Agreement between methods doesn't show that they're right.", "quantities": [{"quantity": "the energy of the conversion, in eV", "methods_and_checks": ["A model of a step in thermal atomic layer etching. Materials and reagents are varied systematically, so this pair needn't be a known or workable etch. Each value is the energy of its equation's right side less the left, so a large positive one is a very unfavourable step. What isn't in square brackets is a gas. Each gas is the one written molecule, though some would condense or form dimers, as those of Al and Ga do strongly. A conversion counts from the free reagent and the bare surface, so it includes the binding of all that stays. The merely adsorbed reagent may lie far lower, so a negative value doesn't show that the oxide is etched. Plane-wave PAW DFT, with no zero-point terms. Learned potentials proposed the structures, r²SCAN+rVV10 converged them, and any other method is a single point on those. RPBE has no dispersion term, so can put a state that dispersion binds, as it does a large adsorbed molecule, far too high. This sort of step hasn't been checked against measurements on surfaces. With two or more ligands on the atom, one search alone can miss a far lower form. "], "members": [{"member": "In₂O₃", "note": "[surface] + TaCl₅ → [converted surface, 2 Cl] + InCl₃.", "r²SCAN+rVV10": -3.98, "HSE06-D3(BJ)": -4.26, "rev-vdW-DF2": -3.65, "RPBE": -3.33, "ωB97M-V": -4.44}, {"member": "Sc₂O₃", "note": "[surface] + TaCl₅ → [converted surface, 2 Cl] + ScCl₃.", "r²SCAN+rVV10": -3.46, "HSE06-D3(BJ)": -3.61, "rev-vdW-DF2": -3.03, "RPBE": -2.71, "ωB97M-V": -3.79}, {"member": "Y₂O₃", "note": "[surface] + TaCl₅ → [converted surface, 2 Cl] + YCl₃.", "r²SCAN+rVV10": -4.94, "HSE06-D3(BJ)": -5.04, "rev-vdW-DF2": -4.41, "RPBE": -4.27, "ωB97M-V": -5.33}], "agreement": {"margin": 0.03, "all methods but RPBE": {"on_each_member's_sign": {"agree": 3, "disagree": 0}, "on_each_pair's_order": {"agree": 3, "disagree": 0}}, "all methods": {"on_each_member's_sign": {"agree": 3, "disagree": 0}, "on_each_pair's_order": {"agree": 3, "disagree": 0}}, "HSE06-D3(BJ) against r²SCAN+rVV10": {"on_each_member's_sign": {"agree": 3, "disagree": 0}, "on_each_pair's_order": {"agree": 3, "disagree": 0}, "mean_difference": -0.177, "mean_absolute_difference_as_percent_of_the_mean_size": 4.3, "mean_absolute_difference_in_changes_between_members_as_percent_of_their_mean_size": 12.2}, "rev-vdW-DF2 against r²SCAN+rVV10": {"on_each_member's_sign": {"agree": 3, "disagree": 0}, "on_each_pair's_order": {"agree": 3, "disagree": 0}, "mean_difference": 0.43, "mean_absolute_difference_as_percent_of_the_mean_size": 10.4, "mean_absolute_difference_in_changes_between_members_as_percent_of_their_mean_size": 13.5}, "ωB97M-V against r²SCAN+rVV10": {"on_each_member's_sign": {"agree": 3, "disagree": 0}, "on_each_pair's_order": {"agree": 3, "disagree": 0}, "mean_difference": -0.393, "mean_absolute_difference_as_percent_of_the_mean_size": 9.5, "mean_absolute_difference_in_changes_between_members_as_percent_of_their_mean_size": 8.8}, "RPBE against r²SCAN+rVV10": {"on_each_member's_sign": {"agree": 3, "disagree": 0}, "on_each_pair's_order": {"agree": 3, "disagree": 0}, "mean_difference": 0.69, "mean_absolute_difference_as_percent_of_the_mean_size": 16.7, "mean_absolute_difference_in_changes_between_members_as_percent_of_their_mean_size": 6.8}}}]}